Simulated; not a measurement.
{"property": "ideal shear strength", "host": "Cu3Sn", "host_structure": "D0a", "load": "shear on (0 1 0) along [0 0 1]", "series": ["Ideal strengths of D0a Cu3Sn", "The ideal strength of D0a crystals in shear on (0 1 0) along [0 0 1]"], "definition": "The crystal's (0 1 0) planes, whose normal is z, are sheared evenly towards [0 0 1], which is x, with its atoms and the other five stresses relaxed. The ideal strength is the first peak of the true stress against the engineering strain, along a path that keeps the cell's periodicity and the symmetry that the load leaves. It is an upper bound for a crystal with no defects, and real ones usually fail far below it.", "method": "r²SCAN, PBEsol and RPBE each relaxed the crystal and followed its own path, in VASP 6.6.1 (a patched build), in a cell of 8 atoms with 864 k-points and Methfessel–Paxton smearing of 0.2 eV. All values are from plane waves to 600 eV and the PAW datasets Cu_GW and Sn_d_GW. Stresses were corrected for the basis's Pulay stress. An optimiser of ours relaxed whatever the load's symmetry leaves free, until what was left should change the stress by about 1% or 0.02 GPa, though a point, even the peak, can be some 6% high where the crystal is about to give way. The highest point was then nudged, within that symmetry, and relaxed again more tightly. A fall of under 2% or 0.12 GPa isn't counted as a peak. The peak is the highest calculated point, so its strain can be off by half a step, and its stress can be about 2% low. The runs had no spin. r²SCAN's path was tested near its highest stress, and further back if it was unstable there. The test took the phonons by finite displacements (Phonopy), at the 2 wavevectors of a supercell of 16 atoms with 160 k-points, and long waves in every direction from the elastic constants under that stress. It misses instabilities at other wavevectors, and any that has healed by that strain. Wavevectors are in the conventional cell's reciprocal vectors. There is no spin–orbit coupling, zero-point motion or temperature.", "known_errors": "On the cases calculated so far, the main method missed its check against published measurements, most of them taken from abstracts or at second hand: a crystal's lowest limit in shear differed from the stress at an indenter's first pop-in by 38% (1.9 GPa) at the median of 22 crystals, and was the higher in 12, and the order was right in 83% of the pairs whose measurements differ by over 30%. In a sample of cases, a finer k-mesh with less smearing moved most peaks by under 1%, but several metals' by up to 7%. Where a curve pauses, the mesh can also decide whether that pause counts as the first peak, and so change the value severalfold. Single points in a second code, our DFT code, on the same structures gave most peak stresses within 2%, and all over 1 GPa within 6%. A metal's first slope is less certain than its peak. ", "peak_stress_GPa": {"r2SCAN": 4.8, "PBEsol": 4.86, "RPBE": 3.76}, "agreement": "The methods span 1.1 GPa, or 25% of their mean size.", "strain_at_the_peak_percent": {"r2SCAN": 12.2, "PBEsol": 12.2, "RPBE": 12.1}, "how_the_path_ends": {"r2SCAN, PBEsol and RPBE": "The stress passes through a smooth peak."}, "earlier_instability": "In r²SCAN no tested phonon or long wave is clearly unstable at a strain of 10.5%, where the stress is 98% of its highest.", "peak_stress_over_modulus_under_this_load_r2SCAN": 0.083, "unstrained_crystal": {"space_group": "Pmmn (59)", "conventional_cell_to_which_the_indices_refer": {"r2SCAN": {"a_ang": 5.471, "b_ang": 4.285, "c_ang": 4.781}, "PBEsol": {"a_ang": 5.437, "b_ang": 4.263, "c_ang": 4.765}, "RPBE": {"a_ang": 5.606, "b_ang": 4.384, "c_ang": 4.918}}, "modulus_under_this_load_from_the_elastic_constants_r2SCAN_GPa": 58, "the_same_from_a_parabola_through_the_path's_first_three_points_r2SCAN_GPa": 59, "structure_r2SCAN": {"cell_ang": [[0.0, 0.0, 4.285], [0.0, 5.471, 0.0], [-4.781, 0.0, 0.0]], "atoms_ang": ["Cu -3.351 0.000 2.142", "Cu -1.430 2.735 0.000", "Cu -4.040 1.351 0.000", "Cu -4.040 4.120 0.000", "Cu -0.742 1.385 2.142", "Cu -0.742 4.086 2.142", "Sn -1.635 0.000 0.000", "Sn -3.146 2.735 2.142"]}}, "path_r2SCAN": {"columns": ["strain_percent", "stress_GPa", "energy_meV_per_atom", "volume_change_percent", "strain_along_z_percent", "the_Cu–Cu_bond_that_stretches_most_ang"], "rows": ["0.0 | 0.0 | 0.0 | 0.0 | 0.0 | 2.606", "1.4 | 0.8 | 0.5 | 0.0 | 0.0 | 2.626", "3.5 | 1.91 | 3.0 | 0.0 | 0.3 | 2.662", "7.0 | 3.51 | 11.4 | 0.1 | 0.9 | 2.74", "8.8 | 4.16 | 17.2 | 0.2 | 1.3 | 2.79", "10.5 | 4.68 | 24.1 | 0.3 | 1.7 | 2.844", "12.2 | 4.8 | 31.4 | 0.4 | 2.2 | 2.912", "13.1 | 4.66 | 35.1 | 0.5 | 2.5 | 2.952", "14.0 | 4.42 | 38.7 | 0.5 | 2.9 | 2.994"]}, "tests_of_stability_r2SCAN": {"columns": ["strain_percent", "lowest_phonon", "stiffness_of_the_softest_long_wave_GPa"], "rows": ["10.5 | 1.95 THz at q = (0.5, 0.5, 0.5) | 17.0"]}, "path_PBEsol_strain_percent_and_stress_GPa": "0.0 0.0; 1.4 0.81; 3.5 1.92; 7.0 3.54; 8.8 4.21; 10.5 4.72; 12.2 4.86; 13.1 4.74; 14.0 4.5", "path_RPBE_strain_percent_and_stress_GPa": "0.0 0.0; 1.4 0.62; 3.5 1.5; 7.0 2.76; 8.8 3.27; 10.5 3.64; 12.1 3.76; 13.0 3.71; 14.0 3.58; 17.5 1.85", "at_the_highest_stress_r2SCAN": {"space_group": "P2_1/m (11)", "stresses_xx_yy_zz_yz_xz_xy_GPa_tension_positive": [0.03, 0.03, 0.02, 0.0, 4.8, 0.0], "bonds_in_the_cell_with_their_lengths_unstrained_and_here_ang": ["2 Cu–Cu: 2.61 to 2.91", "2 Cu–Sn: 2.74 to 2.96", "4 Cu–Cu: 2.62 to 2.72", "4 Cu–Sn: 2.70 to 2.75", "2 Cu–Cu: 2.70 to 2.72", "4 Cu–Cu: 2.58 to 2.59", "4 Cu–Sn: 2.74 to 2.74", "5 more sets", "2 Cu–Sn: 2.74 to 2.68", "4 Cu–Cu: 2.95 to 2.86", "2 Cu–Cu: 2.61 to 2.52"], "structure": {"cell_ang": [[0.525, 0.0, 4.379], [0.0, 5.468, 0.0], [-4.702, 0.0, 0.0]], "atoms_ang": ["Cu -3.044 0.000 2.222", "Cu -1.395 2.734 -0.032", "Cu -3.904 1.359 0.027", "Cu -3.904 4.109 0.027", "Cu -0.535 1.375 2.163", "Cu -0.535 4.093 2.163", "Sn -1.549 0.000 0.001", "Sn -2.890 2.734 2.188"]}}, "run_times": ["r²SCAN relaxation of the crystal, in VASP (8 atoms): 1,254 s on 32 vCPUs (AMD EPYC).", "r²SCAN relaxations along the path, in VASP, 4 runs (8 atoms): 1,236 to 1,863 s each on 32 vCPUs (AMD EPYC, Intel Xeon).", "r²SCAN phonons and stiffness of the unstrained crystal, in VASP (32 atoms): 18,027 s on 32 vCPUs (AMD EPYC).", "r²SCAN phonons and stiffness of the strained crystal, in VASP (16 atoms): 9,922 s on 32 vCPUs (AMD EPYC).", "PBEsol relaxation of the crystal, in VASP (8 atoms): 217 s on 32 vCPUs (AMD EPYC).", "PBEsol relaxations along the path, in VASP, 2 runs (8 atoms): 1,005 to 1,576 s each on 32 vCPUs (AMD EPYC).", "RPBE relaxation of the crystal, in VASP (8 atoms): 342 s on 32 vCPUs (AMD EPYC).", "RPBE relaxations along the path, in VASP, 2 runs (8 atoms): 1,420 to 1,450 s each on 32 vCPUs (AMD EPYC, Intel Xeon)."]}